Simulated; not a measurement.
{"material": "C222₁ Y₃TaO₇(110) on Fm-3m HfO₂(111)", "family": "junctions of semiconductors and insulators", "design": {"substrate": "HfO2 Fm-3m", "film": "Y3TaO7", "fit": 1}, "method": "One abrupt interface between two stoichiometric slabs in vacuum, at 0 K, with the film strained to the substrate. Indices are on the axes of each space group's standard setting. Each crystal was relaxed beforehand in r²SCAN+rVV10 in VASP. The learned potential PET-MAD ranked its faces and endings, and with D3 chose the arrangement, and but for magnetic metals and some other magnets set the film's thinning and inner displacements and each slab's far face, which DFT holds as they are. r²SCAN+rVV10 in our DFT code (PAW, 480 eV, dipole correction) relaxed up to 6 Å on each side of the interface, and the same atoms of each slab alone, for up to three pairs of endings. The values are those of the pair with the highest work of separation less the cost of its two cuts, which is the potential's less what the bare slabs gain in DFT. Band edges are those of the unstrained bulk crystals in HSE06, plus any spin–orbit shift from r²SCAN in VASP, lined up by the atoms' potentials in each slab's middle, and followed to the interface along any field there.", "check_against_measurements": {"summary": "The valence offsets were compared with published measurements on 103 pairs, whatever face was measured, and the conduction offsets on 40, many of them derived from measured gaps. They were 0.91 and 0.93 eV off (root mean square). Half of the valence offsets were within 0.38 eV, but 19 missed by over 1 eV, and the worst by 3.9 eV. Sorted afterwards, those with a face that is said to be made neutral by a partly filled plane, or with a warning of a field, did no better than predicting no change, and those with a gap of over 6 eV were about 1.2 eV off. The work and the dipole are unchecked. About a fifth of the library was added after this comparison: most of its magnets, ordered alloys and semimetals, every crystal of over 24 atoms, and those with Pr, Nd or a noble gas.", "properties": {"valence offset": {"bar": "missed, with a mean error in a change of 0.92 eV, against a bar of 0.35 and 1.76 for predicting no change", "least_change_taken_as_resolved": "0.95 eV"}, "conduction offset": {"bar": "missed, with a mean error in a change of 0.70 eV, against a bar of 0.35 and 1.42 for predicting no change", "least_change_taken_as_resolved": "0.95 eV"}}}, "known_limit": "Our DFT code often warns that a k-mesh, which is shifted off Γ, lacks the crystal's symmetry. For 107 bulk crystals with that warning, the HSE06 gaps were within 0.1 eV of VASP's. Its effect on the slabs is untested.", "warnings": ["Nothing tests how far the two crystals would react in time, or whether this interface could be grown. Other faces, endings or oxygen contents can give very different values."], "caution": "Some of these results are doubtful; see the notes after them.", "substrate": {"formula": "HfO2", "space_group": "Fm-3m", "lattice_lengths_A": [5.038, 5.038, 5.038], "face": "(111)", "cells_in_the_ending": 1, "outer_planes_before_relaxing": "O, Hf at 0.7 Å, O at 1.5 Å, O at 2.9 Å", "on_the_relaxed_bare_face": "each element's outermost atom lies at a depth of 0.0 Å for O and 0.8 Å for Hf", "hse06_gap_eV": 5.43, "r2scan_rvv10_gap_without_spin_orbit_coupling_eV": 4.29, "spin_orbit_coupling_included": true, "bare_ionisation_energy_eV": 7.87, "bare_electron_affinity_eV": 2.44}, "film": {"formula": "Y3TaO7", "space_group": "C222_1", "lattice_lengths_A": [7.451, 10.467, 7.424], "face": "(110)", "cells_in_the_ending": 1, "outer_planes_before_relaxing": "O₃, Y₂ at 0.9 Å, Y₂ at 1.2 Å, O₃ at 1.9 Å (the cut goes through a plane of O₄, and leaves it partly filled, with O₃)", "on_the_relaxed_bare_face": "each element's outermost atom lies at a depth of 0.0 Å for O, 0.7 Å for Y and 4.2 Å for Ta", "note": "The lattice lengths are the unstrained crystal's, and the bare levels the strained film's.", "hse06_gap_eV": 5.07, "r2scan_rvv10_gap_without_spin_orbit_coupling_eV": 4.06, "spin_orbit_coupling_included": true, "bare_ionisation_energy_eV": 7.31, "bare_electron_affinity_eV": 2.25}, "fit": "1 cell of Y₃TaO₇(110) on 4 of HfO₂(111), with [1-10] along [1-21], in 44.0 Å² and 150 atoms; the film is strained by −4.0% and −4.0% in the plane and +3.6% along its normal", "values": {"valence_offset_eV": 0.2, "conduction_offset_eV": -0.17, "work_of_separation_J_per_m2": 2.99, "shortest_distance_across_A": 2.05, "interface_dipole_eV": -0.36, "alignment": "straddling (type I), with the lower conduction edge in Y₃TaO₇ and the higher valence edge in Y₃TaO₇"}, "standard_errors": {}, "definitions": {"valence_offset_eV": "The film's valence edge less the substrate's.", "conduction_offset_eV": "The film's conduction edge less the substrate's.", "work_of_separation_J_per_m2": "The energy to part the interface into two relaxed slabs, with the film still strained.", "shortest_distance_across_A": "The shortest distance between an atom of the substrate and one of the film.", "interface_dipole_eV": "How far joining raises the film's levels against the substrate's, from where a common vacuum level puts them."}, "search": ["the learned potential PET-MAD, with D3's dispersion, relaxed 32 placings of 2 pairs of endings, and has a work of separation of 3.04 J/m² for this one", "HfO₂ ends, before relaxing and in one cell of its face, in O, Hf at 0.7 Å, O at 1.5 Å, O at 2.9 Å", "Y₃TaO₇ ends, before relaxing and in one cell of its face, in O₃, Y₂ at 0.9 Å, Y₂ at 1.2 Å, O₃ at 1.9 Å (the cut goes through a plane of O₄, and leaves it partly filled, with O₃)", "Y₃TaO₇ is chiral, and the search may have laid it in either hand"], "other_endings": ["in the same DFT with Y₃TaO₇ ending in O, O₃ at 1.5 Å, Y₂Ta₂ at 1.9 Å, O₃ at 2.3 Å (the cut goes through a plane of O₂, and leaves it partly filled, with O), which ranks 0.88 J/m² behind: valence offset +0.02 eV, conduction offset −0.35 eV, dipole −0.77 eV and work of separation 2.10 J/m², with a bare ionisation energy of 7.08 eV for Y₃TaO₇ and O–Hf nearest across (its joined cell's furthest atom, of O, moved 2.02 Å; less sure, for a rearranged joined cell and a rearranged bare slab)"], "bonding": "shortest distance across 2.05 Å (O–Hf, the film's atom first); contacts within 1.17 times their covalent radii and 0.7 Å of both atoms' shortest: O–Hf 6.8 per nm² at 2.05–2.11 Å, Y–O 13.6 per nm² at 2.25–2.56 Å", "structure": {"cell_A": [[0.0, 6.17, 0.0], [-7.125, 0.0, 0.0], [0.0, 0.0, 51.84]], "symbols": "O Hf O O Hf O O Hf O O Hf O O Hf O O Hf O O Hf O O Hf O O Hf O O Hf O O Hf O O Hf O O Hf O O Hf O O Hf O O Hf O O Hf O O Hf O O Hf O O Hf O O Hf O O Hf O O Hf O O Hf O O Hf O O Hf O O Hf O O Hf O O O O O Ta Y Y Ta O O O O O O O Y Y Y Y O O O O O O O Ta Y Y Ta O O O O O O O Y Y Y Y O O O O O O O Ta Y Y Ta O O O O O O O Y Y Y Y O O O", "substrate_atoms": 84, "positions_from_the_learned_potential_A": [[-3.56, 2.06, 6.63], [-3.57, 6.16, 7.43], [-1.78, 1.03, 8.16], [-3.56, 6.17, 9.56], [-1.79, 1.03, 10.31], [-3.56, 2.06, 11.03], [-1.78, 1.03, 12.5], [-3.56, 2.06, 13.23], [-3.56, 0.0, 13.96], [-3.56, 2.06, 15.41], [-3.56, 0.0, 16.14], [-1.78, 1.03, 16.86], [-3.56, 0.0, 18.32], [-1.78, 1.03, 19.05], [-3.56, 2.06, 19.77], [-1.71, 0.98, 21.21], [-3.57, 2.11, 21.92], [-3.56, 0.21, 22.7], [-3.57, 2.3, 24.31], [-3.57, 0.21, 24.88], [-1.74, 1.02, 25.49], [-5.34, 5.14, 6.63], [-5.35, 3.08, 7.43], [-3.56, 4.11, 8.16], [-5.34, 3.08, 9.56], [-3.57, 4.11, 10.31], [-5.34, 5.14, 11.03], [-3.56, 4.11, 12.5], [-5.34, 5.14, 13.23], [-5.34, 3.09, 13.96], [-5.34, 5.14, 15.41], [-5.34, 3.09, 16.14], [-3.56, 4.11, 16.86], [-5.34, 3.09, 18.32], [-3.56, 4.11, 19.05], [-5.34, 5.14, 19.77], [-3.56, 4.21, 21.26], [-5.33, 5.15, 22.0], [-5.34, 3.04, 22.6], [-4.98, 4.97, 24.21], [-5.46, 3.05, 24.81], [-1.97, 3.21, 26.86], [-7.12, 2.06, 6.63], [-0.0, 6.16, 7.43], [-5.34, 1.03, 8.16], [-7.12, 6.17, 9.56], [-5.35, 1.03, 10.31], [-0.0, 2.06, 11.03], [-5.34, 1.03, 12.5], [0.0, 2.06, 13.23], [-0.0, 0.0, 13.96], [0.0, 2.06, 15.41], [-0.0, 0.0, 16.14], [-5.34, 1.03, 16.86], [-0.0, 0.0, 18.32], [-5.34, 1.03, 19.05], [0.0, 2.06, 19.77], [-5.41, 0.97, 21.22], [-0.01, 2.07, 21.9], [-7.12, 6.03, 22.85], [-0.02, 2.09, 24.06], [-0.05, 0.02, 24.98], [-5.42, 1.01, 25.46], [-1.78, 5.14, 6.63], [-1.78, 3.08, 7.43], [-7.12, 4.11, 8.16], [-1.78, 3.08, 9.56], [-0.01, 4.11, 10.31], [-1.78, 5.14, 11.03], [-0.0, 4.11, 12.5], [-1.78, 5.14, 13.23], [-1.78, 3.09, 13.96], [-1.78, 5.14, 15.41], [-1.78, 3.09, 16.14], [-0.0, 4.11, 16.86], [-1.78, 3.09, 18.32], [0.0, 4.11, 19.05], [-1.78, 5.14, 19.77], [-0.0, 4.13, 21.24], [-1.79, 5.15, 21.99], [-1.8, 3.05, 22.6], [-2.1, 5.0, 24.23], [-1.69, 3.05, 24.83], [-0.0, 4.17, 25.41], [-2.72, 3.87, 45.21], [-5.56, 1.29, 44.26], [-0.01, 3.6, 44.16], [-1.52, 1.24, 44.27], [-1.88, 3.12, 43.83], [-3.45, 0.15, 43.72], [-7.07, 5.94, 43.68], [-5.42, 3.02, 43.47], [-5.0, 4.81, 43.84], [-3.59, 2.38, 43.06], [-1.85, 4.98, 42.99], [-5.64, 3.03, 41.61], [-1.59, 2.84, 41.59], [-3.68, 0.0, 41.52], [-7.01, 0.03, 41.47], [-3.57, 2.08, 40.75], [-1.76, 4.97, 40.77], [-5.34, 5.21, 40.25], [-0.08, 1.97, 40.27], [-3.5, 4.06, 39.64], [-0.03, 4.01, 39.57], [-5.14, 1.18, 39.39], [-2.1, 1.24, 39.29], [-5.5, 5.31, 37.9], [-0.0, 1.62, 37.83], [-1.42, 5.37, 37.64], [-1.8, 1.03, 37.37], [-3.47, 4.34, 37.38], [-7.03, 3.87, 37.32], [-5.36, 1.01, 37.34], [-4.99, 2.83, 37.09], [-3.56, 0.41, 36.86], [-1.94, 2.89, 36.8], [-5.65, 0.84, 35.41], [-1.57, 0.84, 35.32], [-3.61, 4.19, 35.13], [-7.08, 4.15, 35.07], [-3.61, 0.07, 34.45], [-1.78, 3.0, 34.42], [-5.34, 3.18, 34.0], [-0.04, 6.12, 33.97], [-3.51, 2.03, 33.35], [-0.03, 1.99, 33.29], [-5.14, 5.34, 33.1], [-2.1, 5.39, 33.0], [-5.5, 3.29, 31.63], [-7.12, 5.75, 31.55], [-1.41, 3.36, 31.35], [-1.8, 5.19, 31.06], [-3.45, 2.32, 31.11], [-7.04, 1.84, 31.04], [-5.35, 5.15, 31.04], [-4.97, 0.81, 30.84], [-3.56, 4.53, 30.56], [-1.93, 0.88, 30.54], [-5.61, 5.02, 29.12], [-1.58, 5.02, 29.03], [-3.61, 2.09, 28.86], [-7.07, 2.11, 28.81], [-3.56, 4.14, 28.15], [-1.79, 1.04, 28.0], [-5.32, 1.09, 27.81], [-0.02, 4.09, 27.73], [-3.57, 6.03, 26.96], [-0.01, 0.01, 27.06], [-5.16, 3.22, 26.84]], "relaxed_positions_A": [[-3.56, 2.06, 6.63], [-3.57, 6.16, 7.43], [-1.78, 1.03, 8.16], [-3.56, 6.17, 9.56], [-1.79, 1.03, 10.31], [-3.56, 2.06, 11.03], [-1.78, 1.03, 12.5], [-3.56, 2.06, 13.23], [-3.56, 0.0, 13.96], [-3.56, 2.06, 15.41], [-3.56, 0.0, 16.14], [-1.78, 1.03, 16.86], [-3.56, 0.0, 18.32], [-1.78, 1.03, 19.05], [-3.56, 2.06, 19.77], [-1.72, 0.97, 21.21], [-3.56, 2.11, 21.93], [-3.56, 0.21, 22.7], [-3.57, 2.31, 24.29], [-3.56, 0.22, 24.88], [-1.74, 1.02, 25.47], [-5.34, 5.14, 6.63], [-5.35, 3.08, 7.43], [-3.56, 4.11, 8.16], [-5.34, 3.08, 9.56], [-3.57, 4.11, 10.31], [-5.34, 5.14, 11.03], [-3.56, 4.11, 12.5], [-5.34, 5.14, 13.23], [-5.34, 3.09, 13.96], [-5.34, 5.14, 15.41], [-5.34, 3.09, 16.14], [-3.56, 4.11, 16.86], [-5.34, 3.09, 18.32], [-3.56, 4.11, 19.05], [-5.34, 5.14, 19.77], [-3.56, 4.21, 21.27], [-5.33, 5.15, 22.01], [-5.34, 3.04, 22.59], [-4.99, 4.97, 24.2], [-5.46, 3.06, 24.82], [-1.97, 3.2, 26.87], [-7.12, 2.06, 6.63], [-0.0, 6.16, 7.43], [-5.34, 1.03, 8.16], [-7.12, 6.17, 9.56], [-5.35, 1.03, 10.31], [-0.0, 2.06, 11.03], [-5.34, 1.03, 12.5], [0.0, 2.06, 13.23], [0.0, 0.0, 13.96], [0.0, 2.06, 15.41], [0.0, 0.0, 16.14], [-5.34, 1.03, 16.86], [0.0, 0.0, 18.32], [-5.34, 1.03, 19.05], [0.0, 2.06, 19.77], [-5.41, 0.97, 21.21], [-0.0, 2.06, 21.9], [-7.12, 6.05, 22.85], [-0.01, 2.09, 24.07], [-0.04, 0.02, 24.99], [-5.41, 1.01, 25.46], [-1.78, 5.14, 6.63], [-1.78, 3.08, 7.43], [-7.12, 4.11, 8.16], [-1.78, 3.08, 9.56], [-0.01, 4.11, 10.31], [-1.78, 5.14, 11.03], [0.0, 4.11, 12.5], [-1.78, 5.14, 13.23], [-1.78, 3.09, 13.96], [-1.78, 5.14, 15.41], [-1.78, 3.09, 16.14], [0.0, 4.11, 16.86], [-1.78, 3.09, 18.32], [0.0, 4.11, 19.05], [-1.78, 5.14, 19.77], [-0.0, 4.14, 21.24], [-1.79, 5.15, 22.0], [-1.79, 3.04, 22.59], [-2.11, 4.99, 24.22], [-1.68, 3.05, 24.84], [-0.0, 4.17, 25.41], [-2.72, 3.86, 45.22], [-5.55, 1.28, 44.27], [-0.01, 3.59, 44.17], [-1.52, 1.23, 44.28], [-1.88, 3.11, 43.84], [-3.45, 0.14, 43.73], [-7.07, 5.93, 43.69], [-5.42, 3.01, 43.47], [-4.99, 4.8, 43.85], [-3.59, 2.37, 43.07], [-1.85, 4.97, 43.0], [-5.64, 3.02, 41.62], [-1.58, 2.84, 41.6], [-3.68, -0.01, 41.53], [-7.0, 0.02, 41.48], [-3.57, 2.07, 40.75], [-1.76, 4.96, 40.78], [-5.34, 5.2, 40.26], [-0.07, 1.96, 40.28], [-3.5, 4.05, 39.64], [-0.03, 4.0, 39.58], [-5.14, 1.18, 39.39], [-2.1, 1.23, 39.29], [-5.49, 5.3, 37.91], [0.0, 1.61, 37.84], [-1.42, 5.36, 37.65], [-1.8, 1.02, 37.38], [-3.47, 4.33, 37.39], [-7.03, 3.86, 37.33], [-5.36, 1.0, 37.34], [-4.99, 2.82, 37.09], [-3.56, 0.4, 36.87], [-1.94, 2.88, 36.81], [-5.65, 0.83, 35.42], [-1.57, 0.83, 35.33], [-3.6, 4.18, 35.14], [-7.08, 4.14, 35.08], [-3.61, 0.06, 34.45], [-1.78, 2.99, 34.43], [-5.34, 3.17, 34.01], [-0.04, 6.11, 33.98], [-3.51, 2.02, 33.35], [-0.03, 1.98, 33.29], [-5.14, 5.33, 33.11], [-2.1, 5.38, 33.01], [-5.49, 3.29, 31.63], [-7.12, 5.75, 31.54], [-1.4, 3.36, 31.33], [-1.8, 5.19, 31.08], [-3.45, 2.32, 31.13], [-7.03, 1.83, 31.05], [-5.35, 5.15, 31.06], [-4.96, 0.8, 30.85], [-3.56, 4.53, 30.57], [-1.93, 0.88, 30.54], [-5.61, 5.03, 29.12], [-1.58, 5.03, 29.03], [-3.61, 2.1, 28.87], [-7.06, 2.11, 28.82], [-3.56, 4.14, 28.16], [-1.79, 1.03, 28.03], [-5.32, 1.09, 27.83], [-0.02, 4.09, 27.74], [-3.56, 6.03, 26.96], [-0.01, 0.02, 27.05], [-5.15, 3.22, 26.84]], "largest_force_eV_per_A": 0.029}, "notes_on_the_results": {"warnings": ["The slab of Y₃TaO₇ carries a field, by which its levels are put 0.13 eV higher at the interface than in its middle. The values are less sure for that.", "In the slab of Y₃TaO₇, the elements' potentials have shifted from the bulk's by amounts that differ by 0.51 eV, and their mean places its edges.", "Y₃TaO₇'s bare levels, and so the dipole, are those of its partly filled plane, and may be far from a real surface's. So may the line-up, where the crystals hardly bond.", "The joined cell has rearranged, moving an atom of O in HfO₂ by 2.2 Å, and another search could end elsewhere.", "The crystals have begun to react or mix, and the values include that. These atoms have lost at least half of their shortest bonds to their own crystal, and are bonded to the other: 1 O of HfO₂ (from Hf to Y)."]}, "run_times": ["structure search with the learned potential PET-MAD and D3 (150 atoms): 407 s on 16 vCPUs (AMD EPYC).", "r²SCAN+rVV10 potentials and edges of a bulk crystal in our DFT code, 2 runs (3 to 22 atoms): 7 to 15 s each on 16 vCPUs (AMD EPYC, Intel Xeon).", "HSE06 band edges of a bulk crystal in our DFT code (3 atoms): 8 s on 16 vCPUs (Intel Xeon).", "HSE06 band edges of a bulk crystal in our DFT code (22 atoms): 13 s on 60 vCPUs (AMD EPYC).", "r²SCAN+rVV10 relaxation of a slab in our DFT code, 5 runs (66 to 150 atoms): 59 to 718 s each on 16 vCPUs (Intel Xeon).", "r²SCAN+rVV10 single point of a slab in our DFT code, 5 runs (66 to 150 atoms): 33 to 419 s each on 16 vCPUs (Intel Xeon)."]}